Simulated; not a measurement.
{"series": "Wet etching by OH⁻, with 3 further water molecules: Si–NH₂, with NH₂ or F on the centre", "what_changes": "the number of F groups on the centre", "about": "These values are gathered from the members' own records, and the series may have further members that aren't given here. A pair of members is compared in the methods that have both. The methods disagree on it if two put it in opposite orders, each by more than any stated margin, and it's otherwise too close to tell if one is within that margin. Signs are counted likewise. A percentage is null where the mean size is within the margin. Agreement between methods doesn't show that they're right.", "quantities": [{"quantity": "the free-energy barrier at 25 °C, in kJ/mol, as the largest rise from the separate reactants, their complex or an intermediate", "methods_and_checks": ["Each cluster is a free molecule, whose name gives the bond that breaks after a dash, or as atoms 1 and 2 of its SMILES, and one step's rate isn't a film's etch rate. The functionals' values are def2-TZVPD single points by PySCF 2.15.1, in SMD water unless another continuum is named, on B3LYP-D4's structures, which a learned potential proposed, and with B3LYP-D4's vibrations. Any CCSD(T) is Psi4 1.11's DLPNO, with MP2's correction to the basis limit and ωB97M-V's solvation. The separate reactants are the cluster alone, and the etchant with its waters, each at 1 mol/L but for water, which is pure. Every method's barrier is along the path whose top is the lowest found by ωB97M-V, though it may start from a minimum beside that path, and every method's highest free energy is on that same path, which needn't be the lowest by the other methods. These calculations missed their check against measurements. ωB97M-V's barriers are 13 kJ/mol (17%) off on average for molecules in water, and order 49 of 53 clearly different pairs rightly, but its differences are about as far off as the measured ones are large. Against films' etch rates it's 27 kJ/mol (30%) off for Si, Ge and their compounds, and 44 (54%) too low for metals' oxides. It orders only 24 of 35 clear pairs of films rightly, and wrongly makes nitride faster than silica in dilute HF, and Ge slower than Si in H₂O₂.", "Water's own path also runs in such a bath, so a barrier above water's doesn't mean that this etchant slows the step."], "members": [{"member": "Si(NH₂)₃–NH₂", "note": "Associative.", "ωB97M-V": 70.4, "PBE0-D3(BJ)": 73.6, "r²SCAN-D4": 66.9, "LC-ωPBE-D3(BJ)": 77.3, "CCSD(T)": 74.5, "ωB97M-V in C-PCM": 72.8}, {"member": "Si(NH₂)₂F–NH₂", "note": "Associative.", "ωB97M-V": 63.8, "PBE0-D3(BJ)": 64.2, "r²SCAN-D4": 57.7, "LC-ωPBE-D3(BJ)": 70.9, "CCSD(T)": 67.0, "ωB97M-V in C-PCM": 69.7}, {"member": "Si(NH₂)F₂–NH₂", "note": "Associative.", "ωB97M-V": 42.3, "PBE0-D3(BJ)": 43.9, "r²SCAN-D4": 39.6, "LC-ωPBE-D3(BJ)": 48.5, "CCSD(T)": 45.6, "ωB97M-V in C-PCM": 41.6}, {"member": "SiF₃–NH₂", "note": "Associative.", "ωB97M-V": 39.6, "PBE0-D3(BJ)": 40.9, "r²SCAN-D4": 34.7, "LC-ωPBE-D3(BJ)": 45.9, "CCSD(T)": 43.1, "ωB97M-V in C-PCM": 38.0}], "agreement": {"margin": 4.0, "all methods": {"on_each_member's_sign": {"agree": 4, "disagree": 0}, "on_each_pair's_order": {"agree": 4, "disagree": 0, "too_close_to_tell": 2}}, "PBE0-D3(BJ) against ωB97M-V": {"on_each_member's_sign": {"agree": 4, "disagree": 0}, "on_each_pair's_order": {"agree": 5, "disagree": 0, "too_close_to_tell": 1}, "mean_difference": 1.62, "mean_absolute_difference_as_percent_of_the_mean_size": 3.0, "mean_absolute_difference_in_changes_between_members_as_percent_of_their_mean_size": 7.6}, "r²SCAN-D4 against ωB97M-V": {"on_each_member's_sign": {"agree": 4, "disagree": 0}, "on_each_pair's_order": {"agree": 5, "disagree": 0, "too_close_to_tell": 1}, "mean_difference": -4.3, "mean_absolute_difference_as_percent_of_the_mean_size": 8.0, "mean_absolute_difference_in_changes_between_members_as_percent_of_their_mean_size": 10.2}, "LC-ωPBE-D3(BJ) against ωB97M-V": {"on_each_member's_sign": {"agree": 4, "disagree": 0}, "on_each_pair's_order": {"agree": 5, "disagree": 0, "too_close_to_tell": 1}, "mean_difference": 6.62, "mean_absolute_difference_as_percent_of_the_mean_size": 12.3, "mean_absolute_difference_in_changes_between_members_as_percent_of_their_mean_size": 2.9}, "CCSD(T) against ωB97M-V": {"on_each_member's_sign": {"agree": 4, "disagree": 0}, "on_each_pair's_order": {"agree": 5, "disagree": 0, "too_close_to_tell": 1}, "mean_difference": 3.53, "mean_absolute_difference_as_percent_of_the_mean_size": 6.5, "mean_absolute_difference_in_changes_between_members_as_percent_of_their_mean_size": 2.5}, "ωB97M-V in C-PCM against ωB97M-V": {"on_each_member's_sign": {"agree": 4, "disagree": 0}, "on_each_pair's_order": {"agree": 4, "disagree": 0, "too_close_to_tell": 2}, "mean_difference": 1.5, "mean_absolute_difference_as_percent_of_the_mean_size": 4.9, "mean_absolute_difference_in_changes_between_members_as_percent_of_their_mean_size": 22.5}}}, {"quantity": "the path's highest free energy above the separate reactants at 25 °C, in kJ/mol", "methods_and_checks": ["Each cluster is a free molecule, whose name gives the bond that breaks after a dash, or as atoms 1 and 2 of its SMILES, and one step's rate isn't a film's etch rate. The functionals' values are def2-TZVPD single points by PySCF 2.15.1, in SMD water unless another continuum is named, on B3LYP-D4's structures, which a learned potential proposed, and with B3LYP-D4's vibrations. Any CCSD(T) is Psi4 1.11's DLPNO, with MP2's correction to the basis limit and ωB97M-V's solvation. The separate reactants are the cluster alone, and the etchant with its waters, each at 1 mol/L but for water, which is pure. Every method's barrier is along the path whose top is the lowest found by ωB97M-V, though it may start from a minimum beside that path, and every method's highest free energy is on that same path, which needn't be the lowest by the other methods. These calculations missed their check against measurements. ωB97M-V's barriers are 13 kJ/mol (17%) off on average for molecules in water, and order 49 of 53 clearly different pairs rightly, but its differences are about as far off as the measured ones are large. Against films' etch rates it's 27 kJ/mol (30%) off for Si, Ge and their compounds, and 44 (54%) too low for metals' oxides. It orders only 24 of 35 clear pairs of films rightly, and wrongly makes nitride faster than silica in dilute HF, and Ge slower than Si in H₂O₂.", "Water's own path also runs in such a bath, so a barrier above water's doesn't mean that this etchant slows the step."], "members": [{"member": "Si(NH₂)₃–NH₂", "ωB97M-V": 70.4, "PBE0-D3(BJ)": 73.6, "r²SCAN-D4": 66.9, "LC-ωPBE-D3(BJ)": 77.3, "CCSD(T)": 74.5, "ωB97M-V in C-PCM": 72.8}, {"member": "Si(NH₂)₂F–NH₂", "ωB97M-V": 63.8, "PBE0-D3(BJ)": 64.2, "r²SCAN-D4": 57.7, "LC-ωPBE-D3(BJ)": 70.9, "CCSD(T)": 67.0, "ωB97M-V in C-PCM": 69.7}, {"member": "Si(NH₂)F₂–NH₂", "ωB97M-V": 42.3, "PBE0-D3(BJ)": 43.9, "r²SCAN-D4": 39.6, "LC-ωPBE-D3(BJ)": 48.5, "CCSD(T)": 45.6, "ωB97M-V in C-PCM": 41.6}, {"member": "SiF₃–NH₂", "ωB97M-V": 39.6, "PBE0-D3(BJ)": 40.9, "r²SCAN-D4": 34.7, "LC-ωPBE-D3(BJ)": 45.9, "CCSD(T)": 43.1, "ωB97M-V in C-PCM": 35.8}], "agreement": {"margin": 4.0, "all methods": {"on_each_member's_sign": {"agree": 4, "disagree": 0}, "on_each_pair's_order": {"agree": 4, "disagree": 0, "too_close_to_tell": 2}}, "PBE0-D3(BJ) against ωB97M-V": {"on_each_member's_sign": {"agree": 4, "disagree": 0}, "on_each_pair's_order": {"agree": 5, "disagree": 0, "too_close_to_tell": 1}, "mean_difference": 1.62, "mean_absolute_difference_as_percent_of_the_mean_size": 3.0, "mean_absolute_difference_in_changes_between_members_as_percent_of_their_mean_size": 7.6}, "r²SCAN-D4 against ωB97M-V": {"on_each_member's_sign": {"agree": 4, "disagree": 0}, "on_each_pair's_order": {"agree": 5, "disagree": 0, "too_close_to_tell": 1}, "mean_difference": -4.3, "mean_absolute_difference_as_percent_of_the_mean_size": 8.0, "mean_absolute_difference_in_changes_between_members_as_percent_of_their_mean_size": 10.2}, "LC-ωPBE-D3(BJ) against ωB97M-V": {"on_each_member's_sign": {"agree": 4, "disagree": 0}, "on_each_pair's_order": {"agree": 5, "disagree": 0, "too_close_to_tell": 1}, "mean_difference": 6.62, "mean_absolute_difference_as_percent_of_the_mean_size": 12.3, "mean_absolute_difference_in_changes_between_members_as_percent_of_their_mean_size": 2.9}, "CCSD(T) against ωB97M-V": {"on_each_member's_sign": {"agree": 4, "disagree": 0}, "on_each_pair's_order": {"agree": 5, "disagree": 0, "too_close_to_tell": 1}, "mean_difference": 3.53, "mean_absolute_difference_as_percent_of_the_mean_size": 6.5, "mean_absolute_difference_in_changes_between_members_as_percent_of_their_mean_size": 2.5}, "ωB97M-V in C-PCM against ωB97M-V": {"on_each_member's_sign": {"agree": 4, "disagree": 0}, "on_each_pair's_order": {"agree": 4, "disagree": 0, "too_close_to_tell": 2}, "mean_difference": 0.95, "mean_absolute_difference_as_percent_of_the_mean_size": 5.9, "mean_absolute_difference_in_changes_between_members_as_percent_of_their_mean_size": 28.3}}}]}